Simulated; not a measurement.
{"formula": "Sr6Ag16N", "space_group": "Im-3m", "property": "orbital make-up of the electronic states", "method": {"name": "r²SCAN, with Löwdin's projections of the states", "program": "our DFT code", "known_error": "In our tests on 61 crystals, our DFT code and VASP agreed within 0.05 eV on a centre and 1 point on a share nine times in ten, but another choice of orbitals often changes a share by 10 to 60% of itself, and typically moves a centre by 0.1 eV, or by 0.3 for an early metal's d and 0.7 for a metal's p."}, "notes": ["Our DFT code projects the states on free atoms' orbitals, made orthogonal by Löwdin's method, and our own script averages over energy, so counts and shares are approximate.", "A shell's centre is the mean energy of the middle 80% of its filled states, over all its element's atoms, and its marks are the means around their 10% and 90% points. Its count includes its share of the bonds, so a formally empty shell has one too.", "What a shell has below the lowest energy that is counted, as in the 2s bands of N, O and F, is left out, so its count can be short.", "Energies are from the Fermi level, and states are counted down to −12 eV. A shell may have gaps between its marks, so its centre is a mean and needn't be a level. Weight in a distant band can pull a mark far out, and the centre too.", "Densities of states are of both spins, and are converged to about 5%, except beside narrow peaks and in dips. Those at the Fermi level are averaged over about 0.1 eV, so beside a steep edge they take in its tail.", "The empty d shell of Sr is projected on for the shares, and not for the counts.", "The d shell of Sr is wide enough to take in part of the neighbours' states, so its weight at the Fermi level can be too high."], "caution": "Some of these results are doubtful; see the notes after them.", "values": {"filled_shells": {"Ag 4d": {"electrons_per_atom": 9.9, "centre_eV": -4.97, "lower_mark_eV": -6.1, "upper_mark_eV": -3.9}, "N 2p": {"electrons_per_atom": 4.8, "centre_eV": -2.12, "lower_mark_eV": -2.5, "upper_mark_eV": -1.5}}, "states_at_the_fermi_level_per_eV_per_atom": 0.3, "mean_states_per_eV_per_atom_in_ranges_from_the_fermi_level": {"−1.5 to 0 eV": 0.26, "−0.3 to 0 eV": 0.31, "0 to 0.3 eV": 0.33, "0 to 1.5 eV": 0.5}, "shares_at_the_fermi_level_percent": {"Sr 4d": 32, "Ag 4d": 7, "N 2p": 2, "the rest": 59}, "states_at_the_fermi_level_per_eV_per_atom_of_its_element": {"Sr 4d": 0.37, "Ag 4d": 0.032, "N 2p": 0.16}}, "structure": {"cell": {"a": 10.045}, "sites": [["Sr", "12e", 0.263, 0, 0], ["Ag", "8c", 0.25, 0.25, 0.25], ["Ag", "24h", 0, 0.339, 0.339], ["N", "2a", 0, 0, 0]], "relaxed_in": "r²SCAN", "starting_structure": "a guess, made by putting other elements into another crystal's structure, and relaxing or resizing it with learned potentials"}, "ground_state": {"method": "r²SCAN", "program": "our DFT code", "energy_above_hull_meV_per_atom": 0, "magnetic_order": "none"}, "notes_on_the_results": {"notes": ["Within 1.5 eV of the Fermi level the density of states, per eV and atom and averaged over about 0.1 eV, is highest (0.74) at +0.95 eV. Within 1.5 eV of the Fermi level it is lowest (0.19) at −0.90 eV.", "The rest of the states lies in shells that aren't named, such as most elements' outer s, or in no orbital, as between the atoms. At the Fermi level it is so large that the named shells are a poor description. Most metals' empty p shells aren't projected on, so their neighbours' counts and shares take in part of that weight."]}, "run_times": {"this_property": ["Our DFT code, r²SCAN single point with density of states, 2 runs (23 atoms, 5×5×5 k-mesh, 10×10×10 k-mesh for the density of states): 53 to 56 s each on 16 vCPUs (Intel Xeon).", "Of these, the runs added for the analysis of the shells (methods run: r²SCAN) used 15 vCPU-minutes.", "Of these, the runs added for the analysis of the Fermi level (methods run: r²SCAN) used 14 vCPU-minutes.", "A calculation may also rest on runs that weren't added for it."]}}